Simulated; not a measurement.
{"material": "Fm-3m PtSn₂(110) on P4₂/mmc PtS(110)", "family": "metals on semiconductors and insulators", "design": {"substrate": "PtS", "film": "PtSn2", "fit": 1}, "method": "One abrupt interface between two stoichiometric slabs in vacuum, at 0 K, with the film strained to the substrate. Indices are on the axes of each space group's standard setting. Each crystal was relaxed beforehand in r²SCAN+rVV10 in VASP. The learned potential PET-MAD ranked its faces and endings, and with D3 chose the arrangement, and but for magnetic metals and some other magnets set the film's thinning and inner displacements and each slab's far face, which DFT holds as they are. r²SCAN+rVV10 in our DFT code (PAW, 480 eV, dipole correction) relaxed up to 6 Å on each side of the interface, and the same atoms of each slab alone, for up to three pairs of endings. The values are those of the pair with the highest work of separation less the cost of its two cuts, which is the potential's less what the bare slabs gain in DFT. Band edges are those of the unstrained bulk crystals in HSE06, plus any spin–orbit shift from r²SCAN in VASP, lined up by the atoms' potentials in each slab's middle, and followed to the interface along any field there.", "check_against_measurements": {"summary": "The barriers were compared with published measurements on 249 pairs, whatever face was measured and with a pair's two barriers related by its measured gap, and were 0.45 eV off for electrons and 0.53 for holes (root mean square), with the largest misses on wide gaps. Their differences between two substrates under one metal beat predicting none, though for electrons only narrowly without the gaps of over 5 eV, but those between two metals on one substrate didn't: they were 0.44 eV off against 0.38, though 70% of those measured at 0.2 eV or more had the right sign. The works were compared with those of 62 pairs, mostly from liquid drops on ceramics or glass and then raised by 28% (the median by which the solid metals' calculated surface energies exceed their liquids' measured surface tensions), and were 0.76 J/m² too high on average, most of all on nitrides, SiC and diamond, and their differences were worse than predicting none (1.04 against 0.54 J/m²). The dipole is unchecked. Where two metals' barriers were calculated to differ by 0.65 eV or more, the measured difference was typically a third of that, so a ranking of metals is the calculation's, and may not hold in real contacts. The 25 electron barriers that were calculated at 0.6 eV or less, with 1.5 eV or more for holes, were 0.5 eV too low on average. About a fifth of the library was added after this comparison: most of its magnets, ordered alloys and semimetals, every crystal of over 24 atoms, and those with Pr, Nd or a noble gas. Eleven electron barriers with those metals, seven of them Cr's, were then 0.77 eV off, or 0.43 without Cr on BN, which was 2.2 eV too low. Three more were stopped unfinished.", "properties": {"electron barrier": {"bar": "missed, with an error in a change of substrate of 0.63 eV, against a bar of 0.40 and 1.31 for predicting no change", "least_change_taken_as_resolved": "0.65 eV"}, "hole barrier": {"bar": "missed, with an error in a change of substrate of 0.80 eV, against a bar of 0.40 and 1.71 for predicting no change", "least_change_taken_as_resolved": "0.8 eV"}}, "failed": {"a barrier's change between two metals on one substrate": "an error of 0.44 eV, against a bar of 0.40 and 0.38 for predicting no change", "work of separation": "an error in a change of 1.04 J/m², against a bar of 0.45 and 0.54 for predicting no change"}}, "known_limit": "Against measurements of liquid metals on crystals with a gap, this method's works of separation did worse than predicting no change. They are those of ideal, clean faces, and can be many times the measured ones, above all on diamond, SiC and nitrides.", "warnings": ["Nothing tests how far the two crystals would react in time, or whether this interface could be grown. Other faces, endings or oxygen contents can give very different values."], "caution": "Some of these results are doubtful; see the notes after them.", "substrate": {"formula": "PtS", "space_group": "P4_2/mmc", "lattice_lengths_A": [3.476, 3.476, 6.121], "face": "(110)", "cells_in_the_ending": 1, "outer_planes_before_relaxing": "Pt, S₂ at 1.2 Å, Pt₂ at 2.5 Å (the cut goes through a plane of Pt₂, and leaves it partly filled, with Pt)", "on_the_relaxed_bare_face": "each element's outermost atom lies at a depth of 0.0 Å for Pt and 0.0 Å for S", "hse06_gap_eV": 1.57, "r2scan_rvv10_gap_without_spin_orbit_coupling_eV": 0.8, "spin_orbit_coupling_included": true, "bare_ionisation_energy_eV": 6.25, "bare_electron_affinity_eV": 4.68}, "film": {"formula": "PtSn2", "space_group": "Fm-3m", "lattice_lengths_A": [6.455, 6.455, 6.455], "face": "(110)", "cells_in_the_ending": 1, "outer_planes_before_relaxing": "PtSn₂, PtSn₂ at 2.3 Å", "on_the_relaxed_bare_face": "each element's outermost atom lies at a depth of 0.0 Å for Sn and 0.3 Å for Pt", "note": "The lattice lengths are the unstrained crystal's, and the bare levels the strained film's.", "bare_work_function_eV": 4.62}, "fit": "4 cells of PtSn₂(110) on 4 of PtS(110), with [1-1-2] along [1-1-1], in 120.4 Å² and 216 atoms; the film is strained by +4.2% and −2.0% in the plane and −1.4% along its normal", "values": {"electron_barrier_eV": 0.83, "hole_barrier_eV": 0.73, "work_of_separation_J_per_m2": 1.32, "shortest_distance_across_A": 2.57, "interface_dipole_eV": -0.9}, "standard_errors": {}, "definitions": {"electron_barrier_eV": "The substrate's conduction edge less the Fermi level.", "hole_barrier_eV": "The Fermi level less the substrate's valence edge.", "work_of_separation_J_per_m2": "The energy to part the interface into two relaxed slabs, with the film still strained.", "shortest_distance_across_A": "The shortest distance between an atom of the substrate and one of the film.", "interface_dipole_eV": "How far joining raises the film's levels against the substrate's, from where a common vacuum level puts them."}, "search": ["the learned potential PET-MAD, with D3's dispersion, relaxed 32 placings, and has a work of separation of 1.46 J/m² for this one", "PtS ends, before relaxing and in one cell of its face, in Pt, S₂ at 1.2 Å, Pt₂ at 2.5 Å (the cut goes through a plane of Pt₂, and leaves it partly filled, with Pt)", "PtSn₂ ends, before relaxing and in one cell of its face, in PtSn₂, PtSn₂ at 2.3 Å"], "other_endings": [], "bonding": "shortest distance across 2.57 Å (Sn–Pt, the film's atom first); contacts within 1.17 times their covalent radii and 0.7 Å of both atoms' shortest: Sn–Pt 6.6 per nm² at 2.57–2.72 Å, Pt–S 1.7 per nm² at 2.58–2.71 Å, Pt–Pt 2.5 per nm² at 2.61–2.81 Å, Sn–S 3.3 per nm² at 2.75–2.85 Å", "structure": {"cell_A": [[4.916, 6.121, 0.0], [-9.833, 12.243, 0.0], [0.0, 0.0, 48.0]], "symbols": "Pt S S Pt Pt S S Pt Pt S S Pt Pt S S Pt Pt S S Pt Pt S S Pt Pt S S Pt Pt S S Pt Pt S S Pt Pt S S Pt Pt S S Pt Pt S S Pt Pt S S Pt Pt S S Pt Pt S S Pt Pt S S Pt Pt S S Pt Pt S S Pt Pt S S Pt Pt S S Pt Pt S S Pt Pt S S Pt Pt S S Pt Pt S S Pt Pt S S Pt Pt S S Pt Pt S S Pt Pt S S Pt Pt S S Pt Pt S S Pt Pt S S Pt Pt S S Pt Pt S S Pt Pt S S Pt Pt S S Pt Pt S S Pt Pt Sn Sn Pt Sn Sn Pt Sn Sn Pt Sn Sn Pt Sn Sn Pt Sn Sn Pt Sn Sn Pt Sn Sn Pt Sn Sn Pt Sn Sn Pt Sn Sn Pt Sn Sn Pt Sn Sn Pt Sn Sn Pt Sn Sn Pt Sn Sn Pt Sn Sn Pt Sn Sn Pt Sn Sn Pt Sn Sn Pt Sn Sn Pt Sn Sn Pt Sn Sn Pt Sn Sn", "substrate_atoms": 144, "positions_from_the_learned_potential_A": [[-1.62, 5.68, 7.17], [-5.12, 7.41, 7.24], [-4.73, 10.5, 7.24], [-3.78, 6.05, 8.6], [-1.17, 9.07, 8.5], [-2.5, 7.63, 9.78], [-2.41, 10.66, 9.79], [-1.21, 6.11, 10.98], [-3.67, 9.17, 11.02], [-4.92, 7.65, 12.22], [-4.92, 10.71, 12.22], [-3.69, 6.12, 13.45], [-1.23, 9.18, 13.45], [-2.46, 7.65, 14.68], [-2.46, 10.71, 14.68], [-1.23, 6.12, 15.91], [-3.69, 9.18, 15.91], [-4.92, 7.65, 17.14], [-4.92, 10.71, 17.14], [-3.69, 6.12, 18.37], [-1.23, 9.18, 18.37], [-2.46, 7.65, 19.6], [-2.46, 10.71, 19.6], [-1.23, 6.12, 20.83], [-3.69, 9.18, 20.83], [-4.92, 7.65, 22.06], [-4.92, 10.71, 22.06], [-3.66, 6.11, 23.3], [-1.21, 9.17, 23.29], [-2.4, 7.62, 24.52], [-2.47, 10.68, 24.5], [-1.06, 6.17, 25.76], [-3.72, 9.12, 25.68], [-5.12, 7.75, 27.01], [-4.87, 10.73, 26.75], [-1.47, 9.23, 27.97], [-1.62, 11.8, 7.17], [-5.12, 13.53, 7.24], [-4.73, 16.62, 7.24], [-3.78, 12.17, 8.6], [-6.08, 9.07, 8.5], [-2.5, 13.76, 9.78], [-7.32, 10.66, 9.79], [-1.21, 12.24, 10.98], [-3.67, 15.29, 11.02], [-4.92, 13.77, 12.22], [-4.92, 16.83, 12.22], [-3.69, 12.24, 13.45], [-6.15, 9.18, 13.45], [-2.46, 13.77, 14.68], [-7.37, 10.71, 14.68], [-1.23, 12.24, 15.91], [-3.69, 15.3, 15.91], [-4.92, 13.77, 17.14], [-4.92, 16.83, 17.14], [-3.69, 12.24, 18.37], [-6.15, 9.18, 18.37], [-2.46, 13.77, 19.6], [-7.37, 10.71, 19.6], [-1.23, 12.24, 20.83], [-3.69, 15.3, 20.83], [-4.92, 13.77, 22.06], [-4.92, 16.83, 22.06], [-3.71, 12.24, 23.3], [-6.18, 9.17, 23.32], [-2.55, 13.79, 24.58], [-7.45, 10.69, 24.55], [-1.29, 12.24, 25.81], [-3.84, 15.3, 25.89], [-5.21, 13.84, 27.08], [-5.07, 16.96, 27.02], [-6.65, 9.49, 27.73], [-6.53, 11.8, 7.17], [-0.2, 1.29, 7.24], [0.18, 4.38, 7.24], [-8.7, 12.17, 8.6], [-6.08, 15.19, 8.5], [-7.42, 13.76, 9.78], [2.51, 4.54, 9.79], [-6.13, 12.24, 10.98], [1.25, 3.05, 11.02], [0.0, 1.53, 12.22], [0.0, 4.59, 12.22], [-8.6, 12.24, 13.45], [-6.15, 15.3, 13.45], [-7.37, 13.77, 14.68], [2.46, 4.59, 14.68], [-6.15, 12.24, 15.91], [1.23, 3.06, 15.91], [0.0, 1.53, 17.14], [0.0, 4.59, 17.14], [-8.6, 12.24, 18.37], [-6.15, 15.3, 18.37], [-7.37, 13.77, 19.6], [2.46, 4.59, 19.6], [-6.15, 12.24, 20.83], [1.23, 3.06, 20.83], [0.0, 1.53, 22.06], [0.0, 4.59, 22.06], [-8.66, 12.24, 23.32], [-6.13, 15.29, 23.26], [-7.4, 13.79, 24.48], [2.49, 4.62, 24.39], [-6.14, 12.26, 25.7], [1.21, 3.13, 25.63], [-0.03, 1.61, 26.76], [0.07, 4.61, 27.04], [2.39, 4.75, 27.57], [3.3, 5.68, 7.17], [-0.2, 7.41, 7.24], [0.18, 10.5, 7.24], [1.14, 6.05, 8.6], [-1.17, 2.95, 8.5], [2.42, 7.63, 9.78], [-2.41, 4.54, 9.79], [3.71, 6.11, 10.98], [1.25, 9.17, 11.02], [0.0, 7.65, 12.22], [0.0, 10.71, 12.22], [1.23, 6.12, 13.45], [-1.23, 3.06, 13.45], [2.46, 7.65, 14.68], [-2.46, 4.59, 14.68], [3.69, 6.12, 15.91], [1.23, 9.18, 15.91], [0.0, 7.65, 17.14], [0.0, 10.71, 17.14], [1.23, 6.12, 18.37], [-1.23, 3.06, 18.37], [2.46, 7.65, 19.6], [-2.46, 4.59, 19.6], [3.69, 6.12, 20.83], [1.23, 9.18, 20.83], [0.0, 7.65, 22.06], [0.0, 10.71, 22.06], [1.23, 6.14, 23.24], [-1.21, 3.09, 23.28], [2.44, 7.71, 24.45], [-2.37, 4.64, 24.54], [3.76, 6.18, 25.56], [1.34, 9.25, 25.81], [0.05, 7.74, 26.99], [0.02, 10.75, 27.01], [-1.53, 2.97, 27.98], [-7.06, 10.18, 40.59], [-4.91, 8.28, 40.83], [-3.06, 13.61, 40.83], [-4.6, 13.23, 38.44], [-3.72, 15.91, 38.5], [-5.47, 10.55, 38.5], [-7.05, 10.17, 36.24], [-4.93, 8.26, 36.24], [-3.03, 13.61, 36.24], [-4.6, 13.23, 33.99], [-3.71, 15.92, 33.99], [-5.49, 10.55, 33.99], [-7.08, 10.13, 31.85], [-4.99, 8.26, 31.82], [-3.06, 13.48, 31.64], [-4.65, 13.24, 29.42], [-3.58, 15.76, 29.53], [-5.46, 10.63, 29.73], [1.55, 2.52, 40.59], [-6.14, 12.87, 40.83], [-9.2, 12.08, 40.83], [4.01, 5.58, 38.44], [-0.03, 2.14, 38.5], [-6.7, 15.15, 38.5], [1.55, 2.52, 36.24], [-6.16, 12.85, 36.24], [-9.17, 12.08, 36.24], [4.01, 5.58, 33.99], [-0.02, 2.14, 33.99], [-6.71, 15.14, 33.99], [1.5, 2.52, 31.77], [-6.18, 12.92, 31.73], [-9.13, 11.98, 31.83], [4.17, 5.26, 29.67], [0.21, 1.67, 29.46], [-6.84, 15.0, 29.24], [0.32, 7.12, 40.59], [2.47, 5.22, 40.83], [-0.6, 4.42, 40.83], [-2.14, 4.05, 38.44], [-1.26, 6.73, 38.5], [1.9, 7.49, 38.5], [0.32, 7.11, 36.24], [2.44, 5.2, 36.24], [-0.57, 4.43, 36.24], [-2.14, 4.05, 33.99], [-1.25, 6.73, 33.99], [1.89, 7.49, 33.99], [0.41, 7.1, 31.58], [2.45, 5.16, 31.73], [-0.59, 4.44, 31.68], [-2.4, 4.65, 29.71], [-1.42, 7.05, 29.56], [1.9, 7.06, 28.97], [-0.91, 11.71, 40.59], [1.24, 9.81, 40.83], [-1.83, 9.01, 40.83], [-3.37, 8.64, 38.44], [-2.49, 11.32, 38.5], [-4.24, 5.96, 38.5], [-0.91, 11.7, 36.24], [1.21, 9.79, 36.24], [-1.8, 9.02, 36.24], [-3.37, 8.64, 33.99], [-2.48, 11.32, 33.99], [-4.26, 5.96, 33.99], [-0.91, 11.76, 31.79], [1.17, 9.77, 31.72], [-1.86, 9.21, 31.73], [-3.51, 8.79, 29.69], [-2.83, 11.54, 28.25], [-4.56, 6.15, 29.35]], "relaxed_positions_A": [[-1.62, 5.68, 7.17], [-5.12, 7.41, 7.24], [-4.73, 10.5, 7.24], [-3.78, 6.05, 8.6], [-1.17, 9.07, 8.5], [-2.5, 7.63, 9.78], [-2.41, 10.66, 9.79], [-1.21, 6.11, 10.98], [-3.67, 9.17, 11.02], [-4.92, 7.65, 12.22], [-4.92, 10.71, 12.22], [-3.69, 6.12, 13.45], [-1.23, 9.18, 13.45], [-2.46, 7.65, 14.68], [-2.46, 10.71, 14.68], [-1.23, 6.12, 15.91], [-3.69, 9.18, 15.91], [-4.92, 7.65, 17.14], [-4.92, 10.71, 17.14], [-3.69, 6.12, 18.37], [-1.23, 9.18, 18.37], [-2.46, 7.65, 19.6], [-2.46, 10.71, 19.6], [-1.23, 6.12, 20.83], [-3.69, 9.18, 20.83], [-4.92, 7.65, 22.06], [-4.92, 10.71, 22.06], [-3.66, 6.13, 23.3], [-1.24, 9.18, 23.28], [-2.41, 7.64, 24.54], [-2.47, 10.7, 24.51], [-1.05, 6.17, 25.76], [-3.72, 9.16, 25.74], [-5.12, 7.74, 26.98], [-4.86, 10.76, 26.86], [-1.42, 9.22, 28.01], [-1.62, 11.8, 7.17], [-5.12, 13.53, 7.24], [-4.73, 16.62, 7.24], [-3.78, 12.17, 8.6], [-6.08, 9.07, 8.5], [-2.5, 13.76, 9.78], [-7.32, 10.66, 9.79], [-1.21, 12.24, 10.98], [-3.67, 15.29, 11.02], [-4.92, 13.77, 12.22], [-4.92, 16.83, 12.22], [-3.69, 12.24, 13.45], [-6.15, 9.18, 13.45], [-2.46, 13.77, 14.68], [-7.37, 10.71, 14.68], [-1.23, 12.24, 15.91], [-3.69, 15.3, 15.91], [-4.92, 13.77, 17.14], [-4.92, 16.83, 17.14], [-3.69, 12.24, 18.37], [-6.15, 9.18, 18.37], [-2.46, 13.77, 19.6], [-7.37, 10.71, 19.6], [-1.23, 12.24, 20.83], [-3.69, 15.3, 20.83], [-4.92, 13.77, 22.06], [-4.92, 16.83, 22.06], [-3.72, 12.24, 23.32], [-6.21, 9.18, 23.3], [-2.54, 13.8, 24.58], [-7.43, 10.69, 24.55], [-1.19, 12.26, 25.73], [-3.85, 15.31, 25.89], [-5.13, 13.79, 27.08], [-5.1, 16.96, 27.02], [-6.64, 9.45, 27.75], [-6.53, 11.8, 7.17], [-0.2, 1.29, 7.24], [0.18, 4.38, 7.24], [-8.7, 12.17, 8.6], [-6.08, 15.19, 8.5], [-7.42, 13.76, 9.78], [2.51, 4.54, 9.79], [-6.13, 12.24, 10.98], [1.25, 3.05, 11.02], [0.0, 1.53, 12.22], [0.0, 4.59, 12.22], [-8.6, 12.24, 13.45], [-6.15, 15.3, 13.45], [-7.37, 13.77, 14.68], [2.46, 4.59, 14.68], [-6.15, 12.24, 15.91], [1.23, 3.06, 15.91], [0.0, 1.53, 17.14], [0.0, 4.59, 17.14], [-8.6, 12.24, 18.37], [-6.15, 15.3, 18.37], [-7.37, 13.77, 19.6], [2.46, 4.59, 19.6], [-6.15, 12.24, 20.83], [1.23, 3.06, 20.83], [0.0, 1.53, 22.06], [0.0, 4.59, 22.06], [-8.63, 12.24, 23.31], [-6.16, 15.3, 23.23], [-7.39, 13.78, 24.49], [2.48, 4.62, 24.4], [-6.11, 12.23, 25.71], [1.15, 3.13, 25.61], [-0.05, 1.61, 26.78], [0.05, 4.61, 27.04], [2.33, 4.75, 27.58], [3.3, 5.68, 7.17], [-0.2, 7.41, 7.24], [0.18, 10.5, 7.24], [1.14, 6.05, 8.6], [-1.17, 2.95, 8.5], [2.42, 7.63, 9.78], [-2.41, 4.54, 9.79], [3.71, 6.11, 10.98], [1.25, 9.17, 11.02], [0.0, 7.65, 12.22], [0.0, 10.71, 12.22], [1.23, 6.12, 13.45], [-1.23, 3.06, 13.45], [2.46, 7.65, 14.68], [-2.46, 4.59, 14.68], [3.69, 6.12, 15.91], [1.23, 9.18, 15.91], [0.0, 7.65, 17.14], [0.0, 10.71, 17.14], [1.23, 6.12, 18.37], [-1.23, 3.06, 18.37], [2.46, 7.65, 19.6], [-2.46, 4.59, 19.6], [3.69, 6.12, 20.83], [1.23, 9.18, 20.83], [0.0, 7.65, 22.06], [0.0, 10.71, 22.06], [1.23, 6.15, 23.24], [-1.22, 3.09, 23.28], [2.44, 7.7, 24.45], [-2.37, 4.65, 24.54], [3.77, 6.19, 25.57], [1.3, 9.26, 25.78], [0.07, 7.74, 26.97], [0.01, 10.76, 26.98], [-1.56, 2.94, 28.01], [-7.08, 10.09, 40.65], [-4.94, 8.19, 40.89], [-3.09, 13.52, 40.88], [-4.62, 13.15, 38.49], [-3.75, 15.83, 38.55], [-5.5, 10.47, 38.55], [-7.08, 10.09, 36.29], [-4.96, 8.18, 36.29], [-3.05, 13.53, 36.29], [-4.62, 13.15, 34.04], [-3.73, 15.83, 34.04], [-5.51, 10.47, 34.04], [-7.07, 10.08, 31.9], [-5.01, 8.17, 31.86], [-3.07, 13.48, 31.75], [-4.56, 13.15, 29.52], [-3.56, 15.73, 29.55], [-5.44, 10.56, 29.74], [1.52, 2.44, 40.65], [-6.16, 12.78, 40.89], [-9.23, 11.99, 40.88], [3.98, 5.5, 38.49], [-0.06, 2.06, 38.55], [-6.73, 15.06, 38.55], [1.52, 2.44, 36.29], [-6.19, 12.77, 36.29], [-9.2, 12.0, 36.29], [3.98, 5.5, 34.04], [-0.04, 2.06, 34.04], [-6.74, 15.06, 34.04], [1.47, 2.47, 31.88], [-6.2, 12.91, 31.72], [-9.14, 11.9, 31.84], [4.2, 5.24, 29.63], [0.22, 1.71, 29.53], [-6.77, 14.85, 29.03], [0.29, 7.03, 40.65], [2.44, 5.13, 40.89], [-0.63, 4.34, 40.88], [-2.16, 3.97, 38.49], [-1.29, 6.65, 38.55], [1.88, 7.41, 38.55], [0.3, 7.03, 36.29], [2.41, 5.12, 36.29], [-0.6, 4.35, 36.29], [-2.16, 3.97, 34.04], [-1.27, 6.65, 34.04], [1.86, 7.41, 34.04], [0.44, 7.02, 31.65], [2.49, 5.07, 31.69], [-0.57, 4.37, 31.73], [-2.36, 4.68, 29.78], [-1.32, 7.05, 29.52], [1.95, 7.03, 29.02], [-0.94, 11.62, 40.65], [1.21, 9.72, 40.89], [-1.86, 8.93, 40.88], [-3.39, 8.56, 38.49], [-2.52, 11.24, 38.55], [-4.27, 5.88, 38.55], [-0.93, 11.62, 36.29], [1.18, 9.71, 36.29], [-1.82, 8.94, 36.29], [-3.39, 8.56, 34.04], [-2.5, 11.24, 34.04], [-4.28, 5.88, 34.04], [-0.97, 11.64, 31.79], [1.18, 9.71, 31.7], [-1.76, 9.03, 31.88], [-3.43, 8.79, 29.85], [-2.47, 11.37, 29.19], [-4.44, 6.24, 29.29]], "largest_force_eV_per_A": 0.077}, "notes_on_the_results": {"warnings": ["PtS's bare levels, and so the dipole, are those of its partly filled plane, and may be far from a real surface's. So may the line-up, where the crystals hardly bond.", "The joined cell has rearranged, moving an atom of Pt in PtS by 2.2 Å, and another search could end elsewhere.", "Alone, the slab of PtS has rearranged, moving an atom of Pt by 1.2 Å. Its bare levels are that slab's, and the work is measured against it."]}, "run_times": ["structure search with the learned potential PET-MAD and D3 (216 atoms): 585 s on 16 vCPUs (AMD EPYC).", "r²SCAN+rVV10 potentials and edges of a bulk crystal in our DFT code (4 atoms): 8 s on 16 vCPUs (Intel Xeon).", "HSE06 band edges of a bulk crystal in our DFT code (4 atoms): 8 s on 16 vCPUs (Intel Xeon).", "r²SCAN+rVV10 relaxation of a slab in our DFT code, 3 runs (72 to 216 atoms): 251 to 1,068 s each on 16 vCPUs (Intel Xeon).", "r²SCAN+rVV10 single point of a slab in our DFT code (216 atoms): 381 s on 60 vCPUs (Intel Xeon).", "r²SCAN+rVV10 single point of a slab in our DFT code, 2 runs (72 to 144 atoms): 144 to 194 s each on 16 vCPUs (Intel Xeon)."]}